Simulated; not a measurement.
{"series": "Thermal ALD from Ni(tmeda)Cl2 and Si2Cl6 and then H2", "what_changes": "the film or its face", "about": "These values are gathered from the members' own records, and the series may have further members that aren't given here. A pair of members is compared in the methods that have both. The methods disagree on it if two put it in opposite orders, each by more than any stated margin, and it's otherwise too close to tell if one is within that margin. Signs are counted likewise. A percentage is null where the mean size is within the margin. Agreement between methods doesn't show that they're right.", "quantities": [{"quantity": "the lowest temperature at which the precursor by itself goes on depositing its metal, or a carbide, nitride, oxide or phosphide of it, in K", "methods_and_checks": ["Our own mean-field simulations of thermal ALD on one face of the film, every 25 °C from 50 to 650 °C, with rate constants from plane-wave DFT: rev-vdW-DF2's structures and vibrations, and each functional's single points. Doses are 10 Pa of the precursor for 2 s and 100 Pa of each co-reactant for 10 s. optB88-vdW is close kin to rev-vdW-DF2, and RPBE has no dispersion, which can give a molecule a false barrier to landing. The model has only the film's own surface and buries free carbon only where a quantity says so, so it can miss the decomposition that ends a real window. It assumes that by-products never return, so that an uphill cycle can run, that a dose of Si or B limits itself, and that just one layer of a compound film can react in a cycle, and mixes freely. It also assumes that H and a co-reactant's own species don't crowd the precursor's, though in DFT's layers they do. Many windows rest on that, so a note gives rev-vdW-DF2's value with shared crowding where it differs. Each cycle has its own list of steps, whose choice can change a carbon-bearing precursor's growth hundreds of times, and decide whether there is any. A full layer can jam, since a step's products need their whole size in it, which can give a false lack of growth. Growth can be very sensitive to those sizes: making one residue 7% smaller cut one cycle's a hundredfold, and giving fragments that differ only in H their own sizes, in place of one, moved some onsets by over 200 K, in several functionals alike. Growth counts as the film's where it's near its composition, the precursor doesn't go on depositing with its residues, and no one foreign solid stays favoured, with over one atom a nm² of its foreign elements on the face, through all the doses (in unlimited growth, the precursor's) of the last cycle, or of most of the last ones where they swing. One usually is after some dose, so a real film may be impure. Growth doesn't count as self-limited where a longer dose of the precursor, or of a co-reactant with Al or Zn, was found to raise the deposit steeply, to several layers. All four functionals put every checked deposition from a halide, a carbonyl or RuO4 too far uphill, by about half of its enthalpy's mean size, so a lack of growth, or etching, may be false even where they agree. This model missed our pass mark against published processes (70% of each outcome right, and temperatures within 50 K, better than guessing their median and 75% in order). So did an earlier version, whose cases guided its changes. It ran at its own doses, on flat faces, and is fitted to no case, but wasn't built blind to any. Growth counted, self-limited or not, at any temperature that the paper tried, unless one foreign solid stayed favoured. The figures are rev-vdW-DF2's. Its new cases are too few for a pass. Of 6 processes that grew the metal, it grew it in 3, but all of those are just old cases with one more dose. In 6 that grew an oxide or a nitride, it grew no metal, but nothing else either. For 7 precursors, its temperatures of decomposition were a mean 219 K from the published ones (42% of the absolute temperature; +162 K with its sign), or 120 K (23%; +40 K) if their carbon can become graphite, against 85 K for guessing their median. Many of the published ones are only upper bounds, and one is disputed. On the old cases, which are no test of the changes, it grew the metal in 19 of the 24 that did (RPBE in 4, and rev-vdW-DF2 in 2 if every adsorbate crowds every other), and wrongly in 3 of the 11 that didn't. It was off by 78 K (16%; +58 K) in 18 lowest reported temperatures of growth, against 47 K for guessing, and by 267 K (50%; +255 K) in 8 of decomposition, or 126 K (24%; +37 K) with graphite, against 86 K. Temperatures outside 50 to 650 °C count as those ends, and without graphite 9 of the 15 precursors didn't decompose below 650 °C. Most of the processes that grew the metal burn the ligands of Ru, Rh or Ir, and none confirms the model's growth from a chloride, or of a silicide or an aluminide. The model also missed our pass mark on published processes for Co, Cu, Ni, Pt, W and four nitrides, with no silicide or aluminide among them. They were listed beforehand, but the model was then changed after runs on closely related cycles, and a few weren't calculated. In rev-vdW-DF2 it grew the metal in 13 of 15 that did (7 if every adsorbate crowds every other, and 4 in RPBE), though two of those were only a Cu precursor's own decomposition. The count stayed at 13 until more of nitrogen's steps were added, which made it 14, but that came after these results had been seen, so the gain is no test. It grew the metal in just 2 of 12 more that had been set aside as poorer tests. It grew a conducting nitride in 2 of 10 that did, and only from 450 °C. Of 28 that gave an oxide, another nitride or nothing, it wrongly grew the conductor in 11 (4 with that crowding), and nothing in 14. With O₂ or O₃ as the only co-reactant, all 12 processes of Co, Cu, Ni and W really gave oxides, but it gave the metal in 7. It was off by a mean 122 K (23% of the absolute temperature; +89 K with its sign) in 11 lowest reported temperatures of growth, most of all on the nitrides, against 79 K for guessing their median. In 11 temperatures of decomposition, many only bounds and none on Cu or Ni, it was off by 264 K (51%; +264 K), or 135 K (26%; +84 K) with graphite, against 66 K. Those figures count as 650 °C the 2 that didn't grow below that, and the 7 that didn't decompose (1 with graphite)."], "members": [{"member": "NiSi(010)", "note": "Any metal from the precursor by itself grows at this compound face's rates, though it would soon cover the face, so such growth may be false. The precursor's carbon has no sink in the model's main runs, so any that stays shuts the face, and limits the growth by assumption. A lack of deposition by the precursor alone, or a window's upper end, is therefore no sign that it's stable. Only bare C atoms and chains become graphite, so any other fragments can jam the face, and delay that by over 100 K. Each functional takes free Ni(tmeda)Cl2 at its own lowest spin, with 0 unpaired electrons in rev-vdW-DF2, but 2 in r²SCAN+rVV10 and 2 in RPBE. On the face they all began from rev-vdW-DF2's spin, so one that favours another may bind it too weakly, by up to several tenths of an eV. Near or below the simulated amounts of Ni*, DFT's layers rebuild the face or react, so their saturation is unsure, and a real face may go on reacting."}, {"member": "NiSi(111)", "note": "No temperature can be given in r²SCAN+rVV10 and RPBE. With shared crowding, 898 K. Any metal from the precursor by itself grows at this compound face's rates, though it would soon cover the face, so such growth may be false. The precursor's carbon has no sink in the model's main runs, so any that stays shuts the face, and limits the growth by assumption. A lack of deposition by the precursor alone, or a window's upper end, is therefore no sign that it's stable. In the other limit, if its carbon can also become graphite with no barrier, which may be too easy, the precursor alone first goes on depositing at 650 °C in rev-vdW-DF2. Only bare C atoms and chains become graphite, so any other fragments can jam the face, and delay that by over 100 K. Each functional takes free Ni(tmeda)Cl2 at its own lowest spin, with 0 unpaired electrons in rev-vdW-DF2, but 2 in r²SCAN+rVV10 and 2 in RPBE. On the face they all began from rev-vdW-DF2's spin, so one that favours another may bind it too weakly, by up to several tenths of an eV.", "rev-vdW-DF2": 923.0, "optB88-vdW": 873.0}, {"member": "NiSi₂(111)", "note": "With shared crowding, 898 K. Any metal from the precursor by itself grows at this compound face's rates, though it would soon cover the face, so such growth may be false. The precursor's carbon has no sink in the model's main runs, so any that stays shuts the face, and limits the growth by assumption. A lack of deposition by the precursor alone, or a window's upper end, is therefore no sign that it's stable. In the other limit, if its carbon can also become graphite with no barrier, which may be too easy, the precursor alone first goes on depositing at 575 °C in rev-vdW-DF2. Only bare C atoms and chains become graphite, so any other fragments can jam the face, and delay that by over 100 K. Each functional takes free Ni(tmeda)Cl2 at its own lowest spin, with 0 unpaired electrons in rev-vdW-DF2, but 2 in r²SCAN+rVV10 and 2 in RPBE. On the face they all began from rev-vdW-DF2's spin, so one that favours another may bind it too weakly, by up to several tenths of an eV. Near or below the simulated amounts of Ni* and Cl*, DFT's layers rebuild the face or react, so their saturation is unsure, and a real face may go on reacting.", "rev-vdW-DF2": 848.0, "r²SCAN+rVV10": 848.0, "optB88-vdW": 848.0, "RPBE": 723.0}, {"member": "δ-Ni₂Si(100)", "note": "With shared crowding, 673 K. Any metal from the precursor by itself grows at this compound face's rates, though it would soon cover the face, so such growth may be false. The precursor's carbon has no sink in the model's main runs, so any that stays shuts the face, and limits the growth by assumption. A lack of deposition by the precursor alone, or a window's upper end, is therefore no sign that it's stable. Only bare C atoms and chains become graphite, so any other fragments can jam the face, and delay that by over 100 K. That rate is an upper bound, and the pressure can be several powers of ten off, so any etching, onset or end of growth there is unsure. Each functional takes free Ni(tmeda)Cl2 at its own lowest spin, with 0 unpaired electrons in rev-vdW-DF2, but 2 in r²SCAN+rVV10 and 2 in RPBE. On the face they all began from rev-vdW-DF2's spin, so one that favours another may bind it too weakly, by up to several tenths of an eV.", "rev-vdW-DF2": 623.0, "r²SCAN+rVV10": 723.0, "optB88-vdW": 673.0, "RPBE": 848.0}]}, {"quantity": "the lowest temperature at which one dose of the precursor by itself leaves a C atom a nm² in broken ligands, in K", "methods_and_checks": ["Our own mean-field simulations of thermal ALD on one face of the film, every 25 °C from 50 to 650 °C, with rate constants from plane-wave DFT: rev-vdW-DF2's structures and vibrations, and each functional's single points. Doses are 10 Pa of the precursor for 2 s and 100 Pa of each co-reactant for 10 s. optB88-vdW is close kin to rev-vdW-DF2, and RPBE has no dispersion, which can give a molecule a false barrier to landing. The model has only the film's own surface and buries free carbon only where a quantity says so, so it can miss the decomposition that ends a real window. It assumes that by-products never return, so that an uphill cycle can run, that a dose of Si or B limits itself, and that just one layer of a compound film can react in a cycle, and mixes freely. It also assumes that H and a co-reactant's own species don't crowd the precursor's, though in DFT's layers they do. Many windows rest on that, so a note gives rev-vdW-DF2's value with shared crowding where it differs. Each cycle has its own list of steps, whose choice can change a carbon-bearing precursor's growth hundreds of times, and decide whether there is any. A full layer can jam, since a step's products need their whole size in it, which can give a false lack of growth. Growth can be very sensitive to those sizes: making one residue 7% smaller cut one cycle's a hundredfold, and giving fragments that differ only in H their own sizes, in place of one, moved some onsets by over 200 K, in several functionals alike. Growth counts as the film's where it's near its composition, the precursor doesn't go on depositing with its residues, and no one foreign solid stays favoured, with over one atom a nm² of its foreign elements on the face, through all the doses (in unlimited growth, the precursor's) of the last cycle, or of most of the last ones where they swing. One usually is after some dose, so a real film may be impure. Growth doesn't count as self-limited where a longer dose of the precursor, or of a co-reactant with Al or Zn, was found to raise the deposit steeply, to several layers. All four functionals put every checked deposition from a halide, a carbonyl or RuO4 too far uphill, by about half of its enthalpy's mean size, so a lack of growth, or etching, may be false even where they agree. This model missed our pass mark against published processes (70% of each outcome right, and temperatures within 50 K, better than guessing their median and 75% in order). So did an earlier version, whose cases guided its changes. It ran at its own doses, on flat faces, and is fitted to no case, but wasn't built blind to any. Growth counted, self-limited or not, at any temperature that the paper tried, unless one foreign solid stayed favoured. The figures are rev-vdW-DF2's. Its new cases are too few for a pass. Of 6 processes that grew the metal, it grew it in 3, but all of those are just old cases with one more dose. In 6 that grew an oxide or a nitride, it grew no metal, but nothing else either. For 7 precursors, its temperatures of decomposition were a mean 219 K from the published ones (42% of the absolute temperature; +162 K with its sign), or 120 K (23%; +40 K) if their carbon can become graphite, against 85 K for guessing their median. Many of the published ones are only upper bounds, and one is disputed. On the old cases, which are no test of the changes, it grew the metal in 19 of the 24 that did (RPBE in 4, and rev-vdW-DF2 in 2 if every adsorbate crowds every other), and wrongly in 3 of the 11 that didn't. It was off by 78 K (16%; +58 K) in 18 lowest reported temperatures of growth, against 47 K for guessing, and by 267 K (50%; +255 K) in 8 of decomposition, or 126 K (24%; +37 K) with graphite, against 86 K. Temperatures outside 50 to 650 °C count as those ends, and without graphite 9 of the 15 precursors didn't decompose below 650 °C. Most of the processes that grew the metal burn the ligands of Ru, Rh or Ir, and none confirms the model's growth from a chloride, or of a silicide or an aluminide. The model also missed our pass mark on published processes for Co, Cu, Ni, Pt, W and four nitrides, with no silicide or aluminide among them. They were listed beforehand, but the model was then changed after runs on closely related cycles, and a few weren't calculated. In rev-vdW-DF2 it grew the metal in 13 of 15 that did (7 if every adsorbate crowds every other, and 4 in RPBE), though two of those were only a Cu precursor's own decomposition. The count stayed at 13 until more of nitrogen's steps were added, which made it 14, but that came after these results had been seen, so the gain is no test. It grew the metal in just 2 of 12 more that had been set aside as poorer tests. It grew a conducting nitride in 2 of 10 that did, and only from 450 °C. Of 28 that gave an oxide, another nitride or nothing, it wrongly grew the conductor in 11 (4 with that crowding), and nothing in 14. With O₂ or O₃ as the only co-reactant, all 12 processes of Co, Cu, Ni and W really gave oxides, but it gave the metal in 7. It was off by a mean 122 K (23% of the absolute temperature; +89 K with its sign) in 11 lowest reported temperatures of growth, most of all on the nitrides, against 79 K for guessing their median. In 11 temperatures of decomposition, many only bounds and none on Cu or Ni, it was off by 264 K (51%; +264 K), or 135 K (26%; +84 K) with graphite, against 66 K. Those figures count as 650 °C the 2 that didn't grow below that, and the 7 that didn't decompose (1 with graphite)."], "members": [{"member": "NiSi(010)", "note": "None up to 923 K in rev-vdW-DF2 and RPBE. Any metal from the precursor by itself grows at this compound face's rates, though it would soon cover the face, so such growth may be false. The precursor's carbon has no sink in the model's main runs, so any that stays shuts the face, and limits the growth by assumption. A lack of deposition by the precursor alone, or a window's upper end, is therefore no sign that it's stable. Only bare C atoms and chains become graphite, so any other fragments can jam the face, and delay that by over 100 K. Each functional takes free Ni(tmeda)Cl2 at its own lowest spin, with 0 unpaired electrons in rev-vdW-DF2, but 2 in r²SCAN+rVV10 and 2 in RPBE. On the face they all began from rev-vdW-DF2's spin, so one that favours another may bind it too weakly, by up to several tenths of an eV. Near or below the simulated amounts of Ni*, DFT's layers rebuild the face or react, so their saturation is unsure, and a real face may go on reacting.", "optB88-vdW": 723.0}, {"member": "NiSi(111)", "note": "None up to 923 K in rev-vdW-DF2, r²SCAN+rVV10, optB88-vdW and RPBE. Any metal from the precursor by itself grows at this compound face's rates, though it would soon cover the face, so such growth may be false. The precursor's carbon has no sink in the model's main runs, so any that stays shuts the face, and limits the growth by assumption. A lack of deposition by the precursor alone, or a window's upper end, is therefore no sign that it's stable. In the other limit, if its carbon can also become graphite with no barrier, which may be too easy, the precursor alone first goes on depositing at 650 °C in rev-vdW-DF2. Only bare C atoms and chains become graphite, so any other fragments can jam the face, and delay that by over 100 K. Each functional takes free Ni(tmeda)Cl2 at its own lowest spin, with 0 unpaired electrons in rev-vdW-DF2, but 2 in r²SCAN+rVV10 and 2 in RPBE. On the face they all began from rev-vdW-DF2's spin, so one that favours another may bind it too weakly, by up to several tenths of an eV."}, {"member": "NiSi₂(111)", "note": "None up to 923 K in rev-vdW-DF2, r²SCAN+rVV10 and optB88-vdW. Any metal from the precursor by itself grows at this compound face's rates, though it would soon cover the face, so such growth may be false. The precursor's carbon has no sink in the model's main runs, so any that stays shuts the face, and limits the growth by assumption. A lack of deposition by the precursor alone, or a window's upper end, is therefore no sign that it's stable. In the other limit, if its carbon can also become graphite with no barrier, which may be too easy, the precursor alone first goes on depositing at 575 °C in rev-vdW-DF2. Only bare C atoms and chains become graphite, so any other fragments can jam the face, and delay that by over 100 K. Each functional takes free Ni(tmeda)Cl2 at its own lowest spin, with 0 unpaired electrons in rev-vdW-DF2, but 2 in r²SCAN+rVV10 and 2 in RPBE. On the face they all began from rev-vdW-DF2's spin, so one that favours another may bind it too weakly, by up to several tenths of an eV. Near or below the simulated amounts of Ni* and Cl*, DFT's layers rebuild the face or react, so their saturation is unsure, and a real face may go on reacting.", "RPBE": 923.0}, {"member": "δ-Ni₂Si(100)", "note": "None up to 923 K in RPBE. Any metal from the precursor by itself grows at this compound face's rates, though it would soon cover the face, so such growth may be false. The precursor's carbon has no sink in the model's main runs, so any that stays shuts the face, and limits the growth by assumption. A lack of deposition by the precursor alone, or a window's upper end, is therefore no sign that it's stable. Only bare C atoms and chains become graphite, so any other fragments can jam the face, and delay that by over 100 K. That rate is an upper bound, and the pressure can be several powers of ten off, so any etching, onset or end of growth there is unsure. Each functional takes free Ni(tmeda)Cl2 at its own lowest spin, with 0 unpaired electrons in rev-vdW-DF2, but 2 in r²SCAN+rVV10 and 2 in RPBE. On the face they all began from rev-vdW-DF2's spin, so one that favours another may bind it too weakly, by up to several tenths of an eV.", "r²SCAN+rVV10": 598.0, "optB88-vdW": 648.0}]}, {"quantity": "the lowest temperature at which the precursor by itself goes on depositing if its carbon can also become graphite with no barrier, in K", "methods_and_checks": ["Our own mean-field simulations of thermal ALD on one face of the film, every 25 °C from 50 to 650 °C, with rate constants from plane-wave DFT: rev-vdW-DF2's structures and vibrations, and each functional's single points. Doses are 10 Pa of the precursor for 2 s and 100 Pa of each co-reactant for 10 s. optB88-vdW is close kin to rev-vdW-DF2, and RPBE has no dispersion, which can give a molecule a false barrier to landing. The model has only the film's own surface and buries free carbon only where a quantity says so, so it can miss the decomposition that ends a real window. It assumes that by-products never return, so that an uphill cycle can run, that a dose of Si or B limits itself, and that just one layer of a compound film can react in a cycle, and mixes freely. It also assumes that H and a co-reactant's own species don't crowd the precursor's, though in DFT's layers they do. Many windows rest on that, so a note gives rev-vdW-DF2's value with shared crowding where it differs. Each cycle has its own list of steps, whose choice can change a carbon-bearing precursor's growth hundreds of times, and decide whether there is any. A full layer can jam, since a step's products need their whole size in it, which can give a false lack of growth. Growth can be very sensitive to those sizes: making one residue 7% smaller cut one cycle's a hundredfold, and giving fragments that differ only in H their own sizes, in place of one, moved some onsets by over 200 K, in several functionals alike. Growth counts as the film's where it's near its composition, the precursor doesn't go on depositing with its residues, and no one foreign solid stays favoured, with over one atom a nm² of its foreign elements on the face, through all the doses (in unlimited growth, the precursor's) of the last cycle, or of most of the last ones where they swing. One usually is after some dose, so a real film may be impure. Growth doesn't count as self-limited where a longer dose of the precursor, or of a co-reactant with Al or Zn, was found to raise the deposit steeply, to several layers. All four functionals put every checked deposition from a halide, a carbonyl or RuO4 too far uphill, by about half of its enthalpy's mean size, so a lack of growth, or etching, may be false even where they agree. This model missed our pass mark against published processes (70% of each outcome right, and temperatures within 50 K, better than guessing their median and 75% in order). So did an earlier version, whose cases guided its changes. It ran at its own doses, on flat faces, and is fitted to no case, but wasn't built blind to any. Growth counted, self-limited or not, at any temperature that the paper tried, unless one foreign solid stayed favoured. The figures are rev-vdW-DF2's. Its new cases are too few for a pass. Of 6 processes that grew the metal, it grew it in 3, but all of those are just old cases with one more dose. In 6 that grew an oxide or a nitride, it grew no metal, but nothing else either. For 7 precursors, its temperatures of decomposition were a mean 219 K from the published ones (42% of the absolute temperature; +162 K with its sign), or 120 K (23%; +40 K) if their carbon can become graphite, against 85 K for guessing their median. Many of the published ones are only upper bounds, and one is disputed. On the old cases, which are no test of the changes, it grew the metal in 19 of the 24 that did (RPBE in 4, and rev-vdW-DF2 in 2 if every adsorbate crowds every other), and wrongly in 3 of the 11 that didn't. It was off by 78 K (16%; +58 K) in 18 lowest reported temperatures of growth, against 47 K for guessing, and by 267 K (50%; +255 K) in 8 of decomposition, or 126 K (24%; +37 K) with graphite, against 86 K. Temperatures outside 50 to 650 °C count as those ends, and without graphite 9 of the 15 precursors didn't decompose below 650 °C. Most of the processes that grew the metal burn the ligands of Ru, Rh or Ir, and none confirms the model's growth from a chloride, or of a silicide or an aluminide. The model also missed our pass mark on published processes for Co, Cu, Ni, Pt, W and four nitrides, with no silicide or aluminide among them. They were listed beforehand, but the model was then changed after runs on closely related cycles, and a few weren't calculated. In rev-vdW-DF2 it grew the metal in 13 of 15 that did (7 if every adsorbate crowds every other, and 4 in RPBE), though two of those were only a Cu precursor's own decomposition. The count stayed at 13 until more of nitrogen's steps were added, which made it 14, but that came after these results had been seen, so the gain is no test. It grew the metal in just 2 of 12 more that had been set aside as poorer tests. It grew a conducting nitride in 2 of 10 that did, and only from 450 °C. Of 28 that gave an oxide, another nitride or nothing, it wrongly grew the conductor in 11 (4 with that crowding), and nothing in 14. With O₂ or O₃ as the only co-reactant, all 12 processes of Co, Cu, Ni and W really gave oxides, but it gave the metal in 7. It was off by a mean 122 K (23% of the absolute temperature; +89 K with its sign) in 11 lowest reported temperatures of growth, most of all on the nitrides, against 79 K for guessing their median. In 11 temperatures of decomposition, many only bounds and none on Cu or Ni, it was off by 264 K (51%; +264 K), or 135 K (26%; +84 K) with graphite, against 66 K. Those figures count as 650 °C the 2 that didn't grow below that, and the 7 that didn't decompose (1 with graphite)."], "members": [{"member": "NiSi(010)", "note": "Any metal from the precursor by itself grows at this compound face's rates, though it would soon cover the face, so such growth may be false. The precursor's carbon has no sink in the model's main runs, so any that stays shuts the face, and limits the growth by assumption. A lack of deposition by the precursor alone, or a window's upper end, is therefore no sign that it's stable. Only bare C atoms and chains become graphite, so any other fragments can jam the face, and delay that by over 100 K. Each functional takes free Ni(tmeda)Cl2 at its own lowest spin, with 0 unpaired electrons in rev-vdW-DF2, but 2 in r²SCAN+rVV10 and 2 in RPBE. On the face they all began from rev-vdW-DF2's spin, so one that favours another may bind it too weakly, by up to several tenths of an eV. Near or below the simulated amounts of Ni*, DFT's layers rebuild the face or react, so their saturation is unsure, and a real face may go on reacting."}, {"member": "NiSi(111)", "note": "No temperature can be given in r²SCAN+rVV10. With shared crowding, 898 K. Any metal from the precursor by itself grows at this compound face's rates, though it would soon cover the face, so such growth may be false. The precursor's carbon has no sink in the model's main runs, so any that stays shuts the face, and limits the growth by assumption. A lack of deposition by the precursor alone, or a window's upper end, is therefore no sign that it's stable. In the other limit, if its carbon can also become graphite with no barrier, which may be too easy, the precursor alone first goes on depositing at 650 °C in rev-vdW-DF2. Only bare C atoms and chains become graphite, so any other fragments can jam the face, and delay that by over 100 K. Each functional takes free Ni(tmeda)Cl2 at its own lowest spin, with 0 unpaired electrons in rev-vdW-DF2, but 2 in r²SCAN+rVV10 and 2 in RPBE. On the face they all began from rev-vdW-DF2's spin, so one that favours another may bind it too weakly, by up to several tenths of an eV.", "rev-vdW-DF2": 923.0, "optB88-vdW": 898.0, "RPBE": 848.0}, {"member": "NiSi₂(111)", "note": "With shared crowding, 898 K. Any metal from the precursor by itself grows at this compound face's rates, though it would soon cover the face, so such growth may be false. The precursor's carbon has no sink in the model's main runs, so any that stays shuts the face, and limits the growth by assumption. A lack of deposition by the precursor alone, or a window's upper end, is therefore no sign that it's stable. In the other limit, if its carbon can also become graphite with no barrier, which may be too easy, the precursor alone first goes on depositing at 575 °C in rev-vdW-DF2. Only bare C atoms and chains become graphite, so any other fragments can jam the face, and delay that by over 100 K. Each functional takes free Ni(tmeda)Cl2 at its own lowest spin, with 0 unpaired electrons in rev-vdW-DF2, but 2 in r²SCAN+rVV10 and 2 in RPBE. On the face they all began from rev-vdW-DF2's spin, so one that favours another may bind it too weakly, by up to several tenths of an eV. Near or below the simulated amounts of Ni* and Cl*, DFT's layers rebuild the face or react, so their saturation is unsure, and a real face may go on reacting.", "rev-vdW-DF2": 848.0, "r²SCAN+rVV10": 848.0, "optB88-vdW": 848.0, "RPBE": 723.0}, {"member": "δ-Ni₂Si(100)", "note": "With shared crowding, 673 K. Any metal from the precursor by itself grows at this compound face's rates, though it would soon cover the face, so such growth may be false. The precursor's carbon has no sink in the model's main runs, so any that stays shuts the face, and limits the growth by assumption. A lack of deposition by the precursor alone, or a window's upper end, is therefore no sign that it's stable. Only bare C atoms and chains become graphite, so any other fragments can jam the face, and delay that by over 100 K. That rate is an upper bound, and the pressure can be several powers of ten off, so any etching, onset or end of growth there is unsure. Each functional takes free Ni(tmeda)Cl2 at its own lowest spin, with 0 unpaired electrons in rev-vdW-DF2, but 2 in r²SCAN+rVV10 and 2 in RPBE. On the face they all began from rev-vdW-DF2's spin, so one that favours another may bind it too weakly, by up to several tenths of an eV.", "rev-vdW-DF2": 623.0, "r²SCAN+rVV10": 723.0, "optB88-vdW": 673.0, "RPBE": 848.0}]}, {"quantity": "the width of the film's window of self-limited growth up to 400 °C, in K (25 for each temperature in it)", "methods_and_checks": ["Our own mean-field simulations of thermal ALD on one face of the film, every 25 °C from 50 to 650 °C, with rate constants from plane-wave DFT: rev-vdW-DF2's structures and vibrations, and each functional's single points. Doses are 10 Pa of the precursor for 2 s and 100 Pa of each co-reactant for 10 s. optB88-vdW is close kin to rev-vdW-DF2, and RPBE has no dispersion, which can give a molecule a false barrier to landing. The model has only the film's own surface and buries free carbon only where a quantity says so, so it can miss the decomposition that ends a real window. It assumes that by-products never return, so that an uphill cycle can run, that a dose of Si or B limits itself, and that just one layer of a compound film can react in a cycle, and mixes freely. It also assumes that H and a co-reactant's own species don't crowd the precursor's, though in DFT's layers they do. Many windows rest on that, so a note gives rev-vdW-DF2's value with shared crowding where it differs. Each cycle has its own list of steps, whose choice can change a carbon-bearing precursor's growth hundreds of times, and decide whether there is any. A full layer can jam, since a step's products need their whole size in it, which can give a false lack of growth. Growth can be very sensitive to those sizes: making one residue 7% smaller cut one cycle's a hundredfold, and giving fragments that differ only in H their own sizes, in place of one, moved some onsets by over 200 K, in several functionals alike. Growth counts as the film's where it's near its composition, the precursor doesn't go on depositing with its residues, and no one foreign solid stays favoured, with over one atom a nm² of its foreign elements on the face, through all the doses (in unlimited growth, the precursor's) of the last cycle, or of most of the last ones where they swing. One usually is after some dose, so a real film may be impure. Growth doesn't count as self-limited where a longer dose of the precursor, or of a co-reactant with Al or Zn, was found to raise the deposit steeply, to several layers. All four functionals put every checked deposition from a halide, a carbonyl or RuO4 too far uphill, by about half of its enthalpy's mean size, so a lack of growth, or etching, may be false even where they agree. This model missed our pass mark against published processes (70% of each outcome right, and temperatures within 50 K, better than guessing their median and 75% in order). So did an earlier version, whose cases guided its changes. It ran at its own doses, on flat faces, and is fitted to no case, but wasn't built blind to any. Growth counted, self-limited or not, at any temperature that the paper tried, unless one foreign solid stayed favoured. The figures are rev-vdW-DF2's. Its new cases are too few for a pass. Of 6 processes that grew the metal, it grew it in 3, but all of those are just old cases with one more dose. In 6 that grew an oxide or a nitride, it grew no metal, but nothing else either. For 7 precursors, its temperatures of decomposition were a mean 219 K from the published ones (42% of the absolute temperature; +162 K with its sign), or 120 K (23%; +40 K) if their carbon can become graphite, against 85 K for guessing their median. Many of the published ones are only upper bounds, and one is disputed. On the old cases, which are no test of the changes, it grew the metal in 19 of the 24 that did (RPBE in 4, and rev-vdW-DF2 in 2 if every adsorbate crowds every other), and wrongly in 3 of the 11 that didn't. It was off by 78 K (16%; +58 K) in 18 lowest reported temperatures of growth, against 47 K for guessing, and by 267 K (50%; +255 K) in 8 of decomposition, or 126 K (24%; +37 K) with graphite, against 86 K. Temperatures outside 50 to 650 °C count as those ends, and without graphite 9 of the 15 precursors didn't decompose below 650 °C. Most of the processes that grew the metal burn the ligands of Ru, Rh or Ir, and none confirms the model's growth from a chloride, or of a silicide or an aluminide. The model also missed our pass mark on published processes for Co, Cu, Ni, Pt, W and four nitrides, with no silicide or aluminide among them. They were listed beforehand, but the model was then changed after runs on closely related cycles, and a few weren't calculated. In rev-vdW-DF2 it grew the metal in 13 of 15 that did (7 if every adsorbate crowds every other, and 4 in RPBE), though two of those were only a Cu precursor's own decomposition. The count stayed at 13 until more of nitrogen's steps were added, which made it 14, but that came after these results had been seen, so the gain is no test. It grew the metal in just 2 of 12 more that had been set aside as poorer tests. It grew a conducting nitride in 2 of 10 that did, and only from 450 °C. Of 28 that gave an oxide, another nitride or nothing, it wrongly grew the conductor in 11 (4 with that crowding), and nothing in 14. With O₂ or O₃ as the only co-reactant, all 12 processes of Co, Cu, Ni and W really gave oxides, but it gave the metal in 7. It was off by a mean 122 K (23% of the absolute temperature; +89 K with its sign) in 11 lowest reported temperatures of growth, most of all on the nitrides, against 79 K for guessing their median. In 11 temperatures of decomposition, many only bounds and none on Cu or Ni, it was off by 264 K (51%; +264 K), or 135 K (26%; +84 K) with graphite, against 66 K. Those figures count as 650 °C the 2 that didn't grow below that, and the 7 that didn't decompose (1 with graphite)."], "members": [{"member": "NiSi(010)", "note": "Any metal from the precursor by itself grows at this compound face's rates, though it would soon cover the face, so such growth may be false. The precursor's carbon has no sink in the model's main runs, so any that stays shuts the face, and limits the growth by assumption. A lack of deposition by the precursor alone, or a window's upper end, is therefore no sign that it's stable. Only bare C atoms and chains become graphite, so any other fragments can jam the face, and delay that by over 100 K. That rate is an upper bound, and the pressure can be several powers of ten off, so any etching, onset or end of growth there is unsure. Each functional takes free Ni(tmeda)Cl2 at its own lowest spin, with 0 unpaired electrons in rev-vdW-DF2, but 2 in r²SCAN+rVV10 and 2 in RPBE. On the face they all began from rev-vdW-DF2's spin, so one that favours another may bind it too weakly, by up to several tenths of an eV. In rev-vdW-DF2 at 275 to 400 °C a dose converts or removes nearly all of the main solid in the one layer within reach, so with a deeper reach it might go on. Near or below the simulated amounts of Ni*, DFT's layers rebuild the face or react, so their saturation is unsure, and a real face may go on reacting.", "rev-vdW-DF2": 0.0, "r²SCAN+rVV10": 0.0, "optB88-vdW": 0.0, "RPBE": 0.0}, {"member": "NiSi(111)", "note": "Any metal from the precursor by itself grows at this compound face's rates, though it would soon cover the face, so such growth may be false. The precursor's carbon has no sink in the model's main runs, so any that stays shuts the face, and limits the growth by assumption. A lack of deposition by the precursor alone, or a window's upper end, is therefore no sign that it's stable. In the other limit, if its carbon can also become graphite with no barrier, which may be too easy, the precursor alone first goes on depositing at 650 °C in rev-vdW-DF2. Only bare C atoms and chains become graphite, so any other fragments can jam the face, and delay that by over 100 K. Each functional takes free Ni(tmeda)Cl2 at its own lowest spin, with 0 unpaired electrons in rev-vdW-DF2, but 2 in r²SCAN+rVV10 and 2 in RPBE. On the face they all began from rev-vdW-DF2's spin, so one that favours another may bind it too weakly, by up to several tenths of an eV. In rev-vdW-DF2 at 200 to 225 °C a dose converts or removes nearly all of the main solid in the one layer within reach, so with a deeper reach it might go on.", "rev-vdW-DF2": 0.0, "r²SCAN+rVV10": 0.0, "optB88-vdW": 0.0, "RPBE": 0.0}, {"member": "NiSi₂(111)", "note": "Any metal from the precursor by itself grows at this compound face's rates, though it would soon cover the face, so such growth may be false. The precursor's carbon has no sink in the model's main runs, so any that stays shuts the face, and limits the growth by assumption. A lack of deposition by the precursor alone, or a window's upper end, is therefore no sign that it's stable. In the other limit, if its carbon can also become graphite with no barrier, which may be too easy, the precursor alone first goes on depositing at 575 °C in rev-vdW-DF2. Only bare C atoms and chains become graphite, so any other fragments can jam the face, and delay that by over 100 K. Each functional takes free Ni(tmeda)Cl2 at its own lowest spin, with 0 unpaired electrons in rev-vdW-DF2, but 2 in r²SCAN+rVV10 and 2 in RPBE. On the face they all began from rev-vdW-DF2's spin, so one that favours another may bind it too weakly, by up to several tenths of an eV. At 250 °C in r²SCAN+rVV10, where no growth is given, Ni starts to deposit within 200 more cycles, though perhaps not as the pure film. A functional was run so long at one temperature at most, so growth may start late at others too. Near or below the simulated amounts of Ni* and Cl*, DFT's layers rebuild the face or react, so their saturation is unsure, and a real face may go on reacting.", "rev-vdW-DF2": 0.0, "r²SCAN+rVV10": 0.0, "optB88-vdW": 0.0, "RPBE": 0.0}, {"member": "δ-Ni₂Si(100)", "note": "With shared crowding, 0 K. Any metal from the precursor by itself grows at this compound face's rates, though it would soon cover the face, so such growth may be false. The precursor's carbon has no sink in the model's main runs, so any that stays shuts the face, and limits the growth by assumption. A lack of deposition by the precursor alone, or a window's upper end, is therefore no sign that it's stable. Only bare C atoms and chains become graphite, so any other fragments can jam the face, and delay that by over 100 K. That rate is an upper bound, and the pressure can be several powers of ten off, so any etching, onset or end of growth there is unsure. Each functional takes free Ni(tmeda)Cl2 at its own lowest spin, with 0 unpaired electrons in rev-vdW-DF2, but 2 in r²SCAN+rVV10 and 2 in RPBE. On the face they all began from rev-vdW-DF2's spin, so one that favours another may bind it too weakly, by up to several tenths of an eV. In rev-vdW-DF2 at 100 to 400 °C a dose converts or removes nearly all of the main solid in the one layer within reach, so with a deeper reach it might go on.", "RPBE": 0.0}]}]}